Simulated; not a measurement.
{"material": "R3m GeTe(11-20) on F-43m ZnTe(110)", "family": "junctions of semiconductors and insulators", "design": {"substrate": "ZnTe", "film": "GeTe", "fit": 1}, "method": "One abrupt interface between two stoichiometric slabs in vacuum, at 0 K, with the film strained to the substrate. Indices are on the axes of each space group's standard setting. Each crystal was relaxed beforehand in r²SCAN+rVV10 in VASP. The learned potential PET-MAD ranked its faces and endings, and with D3 chose the arrangement, and but for magnetic metals and some other magnets set the film's thinning and inner displacements and each slab's far face, which DFT holds as they are. r²SCAN+rVV10 in our DFT code (PAW, 480 eV, dipole correction) relaxed up to 6 Å on each side of the interface, and the same atoms of each slab alone, for up to three pairs of endings. The values are those of the pair with the highest work of separation less the cost of its two cuts, which is the potential's less what the bare slabs gain in DFT. Band edges are those of the unstrained bulk crystals in HSE06, plus any spin–orbit shift, lined up by the atoms' potentials in each slab's middle, and followed to the interface along any field there. The spin–orbit shifts of GeTe are HSE06's own, on that build. They're how far the whole zone's edges move, against the mean potential, when the coupling is turned on. The spin–orbit shifts of ZnTe are from r²SCAN in VASP.", "check_against_measurements": {"summary": "The valence offsets were compared with published measurements on 103 pairs, whatever face was measured, and the conduction offsets on 40, many of them derived from measured gaps. They were 0.91 and 0.93 eV off (root mean square). Half of the valence offsets were within 0.38 eV, but 19 missed by over 1 eV, and the worst by 3.9 eV. Sorted afterwards, those with a face that is said to be made neutral by a partly filled plane, or with a warning of a field, did no better than predicting no change, and those with a gap of over 6 eV were about 1.2 eV off. The work and the dipole are unchecked. About a fifth of the library was added after this comparison: most of its magnets, ordered alloys and semimetals, every crystal of over 24 atoms, and those with Pr, Nd or a noble gas.", "properties": {"valence offset": {"bar": "missed, with a mean error in a change of 0.92 eV, against a bar of 0.35 and 1.76 for predicting no change", "least_change_taken_as_resolved": "0.95 eV"}, "conduction offset": {"bar": "missed, with a mean error in a change of 0.70 eV, against a bar of 0.35 and 1.42 for predicting no change", "least_change_taken_as_resolved": "0.95 eV"}}}, "known_limit": "Our DFT code often warns that a k-mesh, which is shifted off Γ, lacks the crystal's symmetry. For 107 bulk crystals with that warning, the HSE06 gaps were within 0.1 eV of VASP's. Its effect on the slabs is untested.", "warnings": ["Nothing tests how far the two crystals would react in time, or whether this interface could be grown. Other faces, endings or oxygen contents can give very different values."], "caution": "Some of these results are doubtful; see the notes after them.", "substrate": {"formula": "ZnTe", "space_group": "F-43m", "lattice_lengths_A": [6.085, 6.085, 6.085], "face": "(110)", "cells_in_the_ending": 1, "outer_planes_before_relaxing": "ZnTe, ZnTe at 2.2 Å", "on_the_relaxed_bare_face": "each element's outermost atom lies at a depth of 0.0 Å for Te and 0.7 Å for Zn", "hse06_gap_eV": 2.03, "r2scan_rvv10_gap_without_spin_orbit_coupling_eV": 1.83, "spin_orbit_coupling_included": true, "bare_ionisation_energy_eV": 5.37, "bare_electron_affinity_eV": 3.34}, "film": {"formula": "GeTe", "space_group": "R3m", "lattice_lengths_A": [4.177, 4.177, 10.751], "face": "(11-20)", "cells_in_the_ending": 1, "outer_planes_before_relaxing": "GeTe, GeTe at 2.1 Å", "on_the_relaxed_bare_face": "each element's outermost atom lies at a depth of 0.0 Å for Te and 0.2 Å for Ge", "note": "The lattice lengths are the unstrained crystal's, and the bare levels the strained film's.", "hse06_gap_eV": 0.6, "r2scan_rvv10_gap_without_spin_orbit_coupling_eV": 0.55, "spin_orbit_coupling_included": true, "bare_ionisation_energy_eV": 4.68, "bare_electron_affinity_eV": 4.08}, "fit": "1 cell of GeTe(11-20) on 1 of ZnTe(110), with [1-10-1] along [1-10], in 26.2 Å² and 40 atoms; the film is strained by +3.0% and −2.0% in the plane and +0.1% along its normal", "values": {"valence_offset_eV": 0.66, "conduction_offset_eV": -0.77, "work_of_separation_J_per_m2": 0.65, "shortest_distance_across_A": 2.69, "interface_dipole_eV": -0.03, "alignment": "straddling (type I), with the lower conduction edge in GeTe and the higher valence edge in GeTe"}, "standard_errors": {}, "definitions": {"valence_offset_eV": "The film's valence edge less the substrate's.", "conduction_offset_eV": "The film's conduction edge less the substrate's.", "work_of_separation_J_per_m2": "The energy to part the interface into two relaxed slabs, with the film still strained.", "shortest_distance_across_A": "The shortest distance between an atom of the substrate and one of the film.", "interface_dipole_eV": "How far joining raises the film's levels against the substrate's, from where a common vacuum level puts them."}, "search": ["the learned potential PET-MAD, with D3's dispersion, relaxed 32 placings, and has a work of separation of 0.68 J/m² for this one", "ZnTe ends, before relaxing and in one cell of its face, in ZnTe, ZnTe at 2.2 Å", "GeTe ends, before relaxing and in one cell of its face, in GeTe, GeTe at 2.1 Å"], "other_endings": [], "bonding": "shortest distance across 2.69 Å (Te–Zn, the film's atom first); contacts within 1.17 times their covalent radii and 0.7 Å of both atoms' shortest: Te–Zn 3.8 per nm² at 2.69 Å, Ge–Te 3.8 per nm² at 3.00 Å", "structure": {"cell_A": [[4.303, 0.0, 0.0], [0.0, 6.085, 0.0], [0.0, 0.0, 53.76]], "symbols": "Zn Te Zn Te Zn Te Zn Te Zn Te Zn Te Zn Te Zn Te Zn Te Ge Te Ge Te Ge Te Ge Te Ge Te Ge Te Ge Te Ge Te Ge Te Ge Te Ge Te", "substrate_atoms": 18, "positions_from_the_learned_potential_A": [[4.3, 5.62, 7.27], [2.15, 4.4, 6.54], [2.15, 3.06, 8.8], [4.3, 1.53, 8.91], [0.0, 6.07, 11.05], [2.15, 4.55, 11.01], [2.15, 3.04, 13.18], [0.0, 1.52, 13.18], [0.0, 0.0, 15.33], [2.15, 4.56, 15.33], [2.15, 3.04, 17.48], [0.0, 1.52, 17.48], [4.3, 6.08, 19.61], [2.15, 4.57, 19.63], [2.14, 3.05, 21.78], [4.29, 1.54, 21.74], [0.05, 6.08, 23.83], [2.19, 4.51, 23.96], [0.26, 3.9, 46.98], [0.27, 1.19, 47.22], [2.51, 0.99, 45.35], [2.38, 4.2, 45.18], [0.46, 3.88, 42.86], [0.29, 1.15, 42.94], [2.72, 0.98, 40.88], [2.43, 4.15, 40.88], [0.57, 4.02, 38.79], [0.28, 1.11, 38.79], [2.72, 0.98, 36.7], [2.43, 4.15, 36.7], [0.57, 4.02, 34.61], [0.28, 1.11, 34.61], [2.72, 0.98, 32.52], [2.43, 4.15, 32.52], [0.52, 3.94, 30.46], [0.28, 1.14, 30.41], [2.57, 0.97, 28.2], [2.4, 4.19, 28.3], [0.45, 3.95, 26.32], [0.29, 1.21, 26.23]], "relaxed_positions_A": [[4.3, 5.62, 7.27], [2.15, 4.4, 6.54], [2.15, 3.06, 8.8], [4.3, 1.53, 8.91], [0.0, 6.07, 11.05], [2.15, 4.55, 11.01], [2.15, 3.04, 13.18], [0.0, 1.52, 13.18], [0.0, 0.0, 15.33], [2.15, 4.56, 15.33], [2.15, 3.04, 17.48], [0.0, 1.52, 17.48], [4.3, 6.08, 19.62], [2.15, 4.57, 19.63], [2.14, 3.06, 21.8], [4.29, 1.55, 21.75], [0.03, 6.08, 23.84], [2.18, 4.51, 23.98], [0.27, 3.9, 46.93], [0.28, 1.19, 47.17], [2.52, 1.0, 45.3], [2.39, 4.2, 45.12], [0.47, 3.88, 42.81], [0.31, 1.16, 42.89], [2.74, 0.98, 40.83], [2.45, 4.16, 40.83], [0.58, 4.03, 38.74], [0.3, 1.12, 38.74], [2.74, 0.98, 36.65], [2.45, 4.16, 36.65], [0.58, 4.03, 34.56], [0.3, 1.12, 34.56], [2.74, 0.98, 32.47], [2.45, 4.16, 32.47], [0.52, 3.93, 30.45], [0.29, 1.14, 30.38], [2.6, 0.95, 28.22], [2.42, 4.16, 28.29], [0.43, 3.95, 26.35], [0.29, 1.19, 26.24]], "largest_force_eV_per_A": 0.023}, "notes_on_the_results": {"warnings": ["The comparison with measurements had no search of the whole zone, and took every spin–orbit shift from r²SCAN, so it doesn't test how the edges of GeTe are found here."]}, "run_times": ["structure search with the learned potential PET-MAD and D3 (40 atoms): 86 s on 16 vCPUs (AMD EPYC).", "r²SCAN+rVV10 potentials and edges of a bulk crystal in our DFT code, 2 runs (2 atoms): 4 to 11 s each on 16 vCPUs (AMD EPYC).", "HSE06 band edges of a bulk crystal in our DFT code, 2 runs (2 atoms): 11 to 26 s each on 16 vCPUs (AMD EPYC, Intel Xeon).", "r²SCAN+rVV10 relaxation of a slab in our DFT code, 3 runs (18 to 40 atoms): 14 to 199 s each on 16 vCPUs (AMD EPYC).", "r²SCAN+rVV10 single point of a slab in our DFT code, 3 runs (18 to 40 atoms): 16 to 36 s each on 16 vCPUs (AMD EPYC).", "HSE06 band edges of ZnTe, at listed points and over the zone, in our DFT code (2 atoms): 11 s on 16 vCPUs (Intel Xeon).", "HSE06 band edges of GeTe, at listed points and over the zone, in our DFT code (2 atoms): 11 s on 16 vCPUs (AMD EPYC).", "HSE06 band edges of GeTe over the zone, without and with spin–orbit coupling, each started from r²SCAN, in our DFT code (2 atoms): 110 s on 16 vCPUs (Intel Xeon)."]}